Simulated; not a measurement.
{"formula": "Mg3IrPt2", "space_group": "Cmmm", "property": "plasma frequency and Fermi velocity", "method": {"name": "r²SCAN", "program": "The DFT code and BoltzTraP2 26.3.1", "known_error": "In our tests on 28 metals, its plasma frequencies missed the measured ones by 13% in the median and were mostly too high, most of all in the magnets Fe and FeSn, at 1.7 and 2.6 times the measured."}, "notes": ["BoltzTraP2 interpolated the bands from 1296 irreducible k-points. The sums over the Fermi surface are at 300 K, without spin–orbit coupling. The plasma frequency is Drude's, unscreened. All electrons are taken to have one mean free path λ, which isn't calculated. Correlations that make electrons heavier are left out."], "values": {"plasma_frequency_eV": 5.74, "rms_fermi_velocity_1e5_m_per_s": 9.87, "resistivity_times_mean_free_path_1e-16_ohm_m2": 15.5, "lowest_plasma_frequency_eV": 5.44, "highest_plasma_frequency_eV": 5.93, "resistivity_times_mean_free_path_along_best_axis_1e-16_ohm_m2": 15.1, "resistivity_times_mean_free_path_along_worst_axis_1e-16_ohm_m2": 16.3}, "structure": {"cell": {"a": 4.412, "b": 13.236, "c": 6.208}, "sites": [["Mg", "4k", 0, 0, 0.2448], ["Mg", "8n", 0, 0.3321, 0.2446], ["Ir", "4i", 0, 0.1664, 0], ["Pt", "2b", 0.5, 0, 0], ["Pt", "2c", 0.5, 0, 0.5], ["Pt", "4j", 0, 0.1655, 0.5]], "relaxed_in": "r²SCAN", "starting_structure": "a guess, made by putting other elements into another crystal's structure, and relaxing or resizing it with learned potentials"}, "ground_state": {"method": "r²SCAN", "program": "dft", "energy_above_hull_meV_per_atom": 18, "magnetic_order": "none"}, "notes_on_the_results": {"notes": ["The plasma frequency is 5.93 eV along a, 5.83 along b and 5.44 along c, with a root mean square of 5.74. On their own k-mesh, these sums have 0.20 states per eV and atom at the Fermi level.", "The resistivity times λ is 15.1 × 10⁻¹⁶ Ω m² along a, 15.3 along b and 16.3 along c, with a harmonic mean of 15.5."]}, "run_times": {"this_property": ["r²SCAN single point with band energies, 8 runs (12 atoms, 270 k-points): from 13 s (bands at 88 k-points) to 21 s (bands at 648 k-points) on 16 vCPUs (AMD EPYC), summing to 2.2 min.", "BoltzTraP2, band interpolation and Boltzmann transport, 4 runs (12 atoms, 7 bands): from 14 s (478 irreducible k-points) to 24 s (1,296 irreducible k-points) on 4 vCPUs (AMD EPYC), summing to 74 s.", "Together these used 40 vCPU-minutes."]}}